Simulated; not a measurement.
{"material": "amorphous As₁₄Sb₁₀Si₉S₆₇", "family": "chalcogenide glasses", "design": {"Ge": 0, "As": 14, "Sb": 10, "Si": 9, "Ga": 0, "chalcogens": {"S": 100}}, "nominal_atomic_percent": {"As": 14, "Sb": 10, "Si": 9, "S": 67.0}, "method": "One small cell of this glass. Two learned potentials were used, both NEPs fitted to r²SCAN-D3. The second is the first, fitted further with 1,739 structures of Sb with S, Se or Te. The second quenched this cell from the melt, at the density of its own larger glasses. The first's quench, which is also among the runs, only gave the glass's own record its density. r²SCAN-D3 in the DFT code relaxed the atoms without spin, with the volume held, and HSE06 was run on the result. A gap lies between a cell's highest filled and lowest empty levels at Γ. The gap without tail states leaves about four orbitals per hundred atoms out of each band. The formation energy is from the elements' crystals, with no correction. The quench is many orders of magnitude faster than any real melt's, and the glass has no hydrogen or pores, so a deposited film may be denser or lighter. This composition may crystallise or unmix when it is really melted. The potentials' structures are approximate, which can leave the gaps a little too narrow, and the second's haven't been compared with measurements. No glass with Sb and without Ge was compared with measurements.", "check_against_measurements": "None of these values has been checked against measurements.", "atoms_in_the_cell": {"As": 10, "S": 52, "Sb": 8, "Si": 7}, "shows_crystalline_order": false, "formation_energy_ev_per_atom": -0.249, "r2scan_gap_ev": null, "r2scan_gap_without_tail_states_ev": 2.165, "hse06_gap_ev": null, "hse06_gap_without_tail_states_ev": 2.813, "relaxation": {"converged": true, "largest_force_left_ev_per_angstrom": 0.025}, "structure_from_the_learned_potential": {"cubic_cell_side_angstrom": 12.874, "positions_angstrom": {"As": [[10.038, 5.196, 0.913], [11.637, 9.097, 9.179], [12.672, 5.878, 11.368], [6.169, 11.319, 6.502], [11.432, 0.168, 10.703], [3.48, 9.769, 10.83], [12.601, 7.127, 2.303], [9.744, 7.975, 12.002], [1.846, 2.646, 5.738], [12.572, 11.838, 2.033]], "S": [[1.019, 0.552, 4.773], [5.591, 2.529, 9.057], [10.784, 10.976, 0.815], [9.412, 6.255, 10.534], [9.865, 9.695, 10.469], [6.632, 10.058, 9.288], [2.427, 12.784, 3.442], [9.885, 6.009, 5.975], [3.662, 2.981, 4.35], [3.82, 8.716, 4.0], [9.679, 0.993, 11.855], [8.692, 3.36, 1.024], [4.463, 10.915, 0.957], [11.462, 2.07, 9.416], [8.849, 2.924, 4.691], [11.192, 5.956, 9.601], [9.257, 10.736, 7.123], [11.291, 10.652, 7.5], [4.386, 4.935, 12.793], [6.364, 12.284, 4.485], [11.952, 7.823, 12.348], [4.92, 1.344, 1.699], [2.655, 7.848, 11.595], [1.15, 4.972, 8.251], [7.918, 6.19, 3.12], [0.982, 6.604, 4.132], [1.988, 3.814, 9.783], [1.069, 9.759, 5.513], [0.247, 10.445, 10.257], [8.172, 0.186, 1.779], [6.619, 9.113, 5.915], [4.933, 8.937, 9.193], [8.733, 3.671, 8.166], [7.338, 9.458, 2.377], [11.097, 4.709, 2.916], [1.753, 2.874, 1.497], [1.087, 11.999, 0.292], [4.239, 12.86, 0.315], [1.924, 10.007, 9.166], [12.756, 1.566, 7.883], [10.796, 8.07, 3.347], [11.613, 4.226, 12.492], [2.463, 4.956, 6.771], [2.217, 0.606, 10.431], [6.31, 7.976, 12.29], [6.013, 5.804, 9.52], [3.947, 11.343, 6.541], [6.377, 2.408, 10.947], [0.974, 9.113, 1.951], [6.381, 4.812, 6.266], [3.112, 1.598, 7.298], [11.564, 1.104, 1.993]], "Sb": [[4.228, 7.315, 0.542], [8.422, 11.313, 3.521], [6.572, 4.798, 11.702], [8.121, 8.655, 7.827], [6.796, 10.306, 0.159], [0.601, 1.287, 12.167], [3.251, 8.997, 6.398], [7.257, 3.799, 2.996]], "Si": [[8.499, 4.375, 6.165], [1.696, 8.589, 3.846], [10.08, 0.112, 0.843], [9.907, 6.192, 3.865], [6.669, 4.228, 8.306], [1.751, 1.898, 8.86], [3.067, 1.817, 2.681]]}}, "structure_relaxed_by_dft": {"cubic_cell_side_angstrom": 12.874, "positions_angstrom": {"As": [[9.6, 5.006, 0.844], [12.097, 9.496, 8.288], [12.358, 5.705, 11.676], [5.496, 11.676, 6.512], [11.126, 0.194, 10.427], [3.196, 9.953, 10.884], [12.661, 6.898, 2.304], [9.84, 8.352, 11.114], [1.884, 3.058, 5.627], [12.344, 11.605, 1.948]], "S": [[0.485, 1.471, 4.544], [5.367, 2.751, 9.027], [10.454, 10.665, 0.849], [9.843, 6.662, 9.635], [11.424, 9.866, 10.382], [6.375, 11.547, 10.12], [1.712, 0.111, 3.579], [10.084, 5.648, 5.968], [3.478, 3.015, 3.974], [4.154, 7.253, 4.036], [9.33, 0.606, 11.705], [8.327, 3.139, 1.038], [4.238, 10.676, 1.196], [11.315, 2.237, 9.522], [8.711, 2.745, 4.679], [11.83, 6.195, 9.526], [9.688, 12.225, 8.391], [10.844, 11.147, 7.118], [4.408, 4.777, 12.598], [6.329, 0.079, 4.839], [11.263, 7.459, 12.628], [4.681, 1.017, 1.758], [3.125, 7.717, 11.018], [1.625, 5.234, 7.964], [7.915, 6.121, 3.238], [1.031, 5.646, 3.698], [1.875, 4.028, 9.683], [1.574, 8.223, 5.996], [0.896, 11.058, 8.45], [7.855, 0.018, 1.755], [7.16, 10.037, 6.653], [5.439, 9.677, 10.429], [8.6, 3.567, 8.187], [7.17, 9.573, 3.222], [10.958, 4.557, 2.656], [1.589, 2.678, 1.042], [0.961, 11.726, 0.245], [4.339, 12.523, 0.261], [2.672, 10.075, 8.651], [12.6, 1.657, 8.009], [10.975, 7.848, 3.577], [10.899, 4.01, 12.149], [3.322, 5.134, 6.869], [2.258, 0.792, 10.493], [6.245, 7.608, 0.487], [6.244, 6.041, 9.454], [4.055, 10.49, 5.332], [6.556, 2.637, 10.719], [1.246, 8.684, 2.51], [6.477, 5.013, 6.205], [2.873, 1.596, 7.164], [11.311, 0.791, 1.825]], "Sb": [[3.878, 7.04, 0.465], [8.206, 11.656, 3.925], [6.67, 4.96, 11.629], [8.062, 10.276, 8.882], [6.618, 10.016, 0.872], [0.541, 1.119, 12.304], [4.004, 8.167, 6.358], [7.11, 3.767, 3.11]], "Si": [[8.491, 4.236, 6.182], [2.06, 7.469, 4.081], [9.739, 12.643, 0.8], [9.954, 6.007, 3.878], [6.583, 4.331, 8.239], [1.676, 2.068, 8.868], [2.758, 1.649, 2.502]]}}, "notes_on_the_results": {"why_null": "Values of r2scan_gap_ev and hse06_gap_ev that aren't known to be sound are left out."}, "run_times": ["the first learned potential's quench at 0.5 K/ps in LAMMPS, 4 melts to a run, 4 runs (400 atoms): 4,534 to 6,207 s each on 4 vCPUs (AMD EPYC, Intel Xeon).", "the second learned potential's quench at 0.5 K/ps in LAMMPS, 16 melts to a run: 5,872 s on 16 vCPUs (AMD EPYC).", "the second learned potential's quench of small cells in LAMMPS, 6 cells to a run: 122 s on 8 vCPUs (AMD EPYC).", "r²SCAN-D3 relaxation of the atoms in the DFT code, 6 cells to a run: 557 s on 16 vCPUs (Intel Xeon).", "HSE06 single point, 6 cells to a run: 196 s on 16 vCPUs (Intel Xeon).", "r²SCAN-D3 single point, 6 cells to a run: 97 s on 16 vCPUs (Intel Xeon)."]}